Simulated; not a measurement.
{"series": "Clusters of 3 atoms on bare CoSi₂(111), ending in a Si–Co–Si trilayer", "what_changes": "the metal", "about": "These values are gathered from the members' own records, and the series may have further members that aren't given here. A pair of members is compared in the methods that have both. The methods disagree on it if two put it in opposite orders, each by more than any stated margin, and it's otherwise too close to tell if one is within that margin. Signs are counted likewise. A percentage is null where the mean size is within the margin. Agreement between methods doesn't show that they're right.", "quantities": [{"quantity": "heaped less flat, for the whole cluster (positive if flat is lower), in eV", "methods_and_checks": ["Slab DFT in our DFT code, on the lowest flat and heaped clusters that a search with learned potentials and DFT found. Each semilocal method relaxed those, and any hybrid's or VASP's values are single points. A positive binding is a gain. One that breaks or much stretches a bond of the slab counts as reacted, and is used only where no other was found, or where most clusters react. A cluster is heaped if an atom sits on top of others, or stands over 1.2 Å above one and clearly further from the slab, so an upright one counts. Any other is called flat, and can be tilted, puckered or even three-dimensional. Either may be a saddle. This method missed our own marks against measurements. In r²SCAN+rVV10, dimers' binding on metals had a median error of 47% (0.09 eV; always guessing the measured median gives 34%), too strong in 6 of 14, with the right sign in 10 of 11 changes over 0.1 eV. Lone atoms' binding, nearly all on metals, had a median error of 26% (0.53 eV; always guessing the measured median gives 15%), too strong in 21 of 26, with the right sign in 48 of 62 changes over 0.1 eV. Whether the flat cluster of six is the lower gave the observed wetting in 50 of 59 pairs, and wrongly said 'wets' in 9 and 'does not wet' in 0, while guessing that metals alone are wetted gets 50. No nitride, silica or passivated face was among these. The search can miss a form's lowest cluster, and the slab, its mesh or a sheet's cell can be too small. A search of twice the effort from another seed, on 25 random pairs whose surface mostly stays intact, ended over 0.1 eV lower for 8 of 129 structures and as much higher for 1 (by at most 1.2 eV, or 11% of that one's binding against free atoms). It found 6 forms that the first hadn't, and missed 3. With a denser mesh (and a metal one layer thicker) or a wider sheet, the binding per atom of 12 clusters of four against free atoms moved by at most 0.09 eV (2%). Heaped less flat moved by at most 0.11 eV (10% of its mean size), but for one case whose new search missed the lowest heap, by 2.0 eV."], "members": [{"member": "Ag", "r²SCAN+rVV10": 1.29, "RPBE": 0.59}, {"member": "Au", "r²SCAN+rVV10": 0.97, "RPBE": 0.18}, {"member": "Bi", "note": "Its own record lists doubts.", "r²SCAN+rVV10": 2.22, "RPBE": 1.88}, {"member": "Sb", "r²SCAN+rVV10": 2.28, "RPBE": 1.94}, {"member": "Sn", "r²SCAN+rVV10": 1.6, "RPBE": 1.33}, {"member": "W", "note": "A reacted structure lies 1.7 eV lower in r²SCAN+rVV10. Its own record lists doubts.", "r²SCAN+rVV10": 4.63, "RPBE": 3.75}], "agreement": {"margin": 0.05, "RPBE against r²SCAN+rVV10": {"on_each_member's_sign": {"agree": 6, "disagree": 0}, "on_each_pair's_order": {"agree": 15, "disagree": 0}, "mean_difference": -0.553, "mean_absolute_difference_as_percent_of_the_mean_size": 25.6, "mean_absolute_difference_in_changes_between_members_as_percent_of_their_mean_size": 21.7}}}, {"quantity": "binding per atom, against lone adatoms, in eV", "methods_and_checks": ["Slab DFT in our DFT code, on the lowest flat and heaped clusters that a search with learned potentials and DFT found. Each semilocal method relaxed those, and any hybrid's or VASP's values are single points. A positive binding is a gain. One that breaks or much stretches a bond of the slab counts as reacted, and is used only where no other was found, or where most clusters react. A cluster is heaped if an atom sits on top of others, or stands over 1.2 Å above one and clearly further from the slab, so an upright one counts. Any other is called flat, and can be tilted, puckered or even three-dimensional. Either may be a saddle. This method missed our own marks against measurements. In r²SCAN+rVV10, dimers' binding on metals had a median error of 47% (0.09 eV; always guessing the measured median gives 34%), too strong in 6 of 14, with the right sign in 10 of 11 changes over 0.1 eV. Lone atoms' binding, nearly all on metals, had a median error of 26% (0.53 eV; always guessing the measured median gives 15%), too strong in 21 of 26, with the right sign in 48 of 62 changes over 0.1 eV. Whether the flat cluster of six is the lower gave the observed wetting in 50 of 59 pairs, and wrongly said 'wets' in 9 and 'does not wet' in 0, while guessing that metals alone are wetted gets 50. No nitride, silica or passivated face was among these. The search can miss a form's lowest cluster, and the slab, its mesh or a sheet's cell can be too small. A search of twice the effort from another seed, on 25 random pairs whose surface mostly stays intact, ended over 0.1 eV lower for 8 of 129 structures and as much higher for 1 (by at most 1.2 eV, or 11% of that one's binding against free atoms). It found 6 forms that the first hadn't, and missed 3. With a denser mesh (and a metal one layer thicker) or a wider sheet, the binding per atom of 12 clusters of four against free atoms moved by at most 0.09 eV (2%). Heaped less flat moved by at most 0.11 eV (10% of its mean size), but for one case whose new search missed the lowest heap, by 2.0 eV."], "members": [{"member": "Ag", "r²SCAN+rVV10": -0.34, "RPBE": -0.29}, {"member": "Al", "r²SCAN+rVV10": -0.61, "RPBE": -0.42}, {"member": "Au", "r²SCAN+rVV10": -0.35, "RPBE": -0.3}, {"member": "Bi", "note": "Its own record lists doubts.", "r²SCAN+rVV10": -0.24, "RPBE": -0.2}, {"member": "Co", "note": "Its flat form's atoms differ in height by 1.0 Å, so that form isn't a level layer.", "r²SCAN+rVV10": -0.58, "RPBE": -0.49}, {"member": "Cu", "r²SCAN+rVV10": -0.5, "RPBE": -0.44}, {"member": "Fe", "note": "Its flat form's atoms differ in height by 0.9 Å, so that form isn't a level layer.", "r²SCAN+rVV10": -0.68, "RPBE": -0.57}, {"member": "In", "r²SCAN+rVV10": -0.13, "RPBE": -0.08}, {"member": "Ir", "note": "The surface reacts, and a lower structure may well have been missed.", "r²SCAN+rVV10": 0.05, "RPBE": -0.11}, {"member": "Mg", "r²SCAN+rVV10": -0.28, "RPBE": -0.33}, {"member": "Ni", "note": "Its flat form's atoms differ in height by 0.8 Å, so that form isn't a level layer.", "r²SCAN+rVV10": -0.6, "RPBE": -0.52}, {"member": "Pd", "note": "Its own record lists doubts.", "r²SCAN+rVV10": -0.64, "RPBE": -0.5}, {"member": "Re", "note": "A reacted structure lies 2.5 eV lower in r²SCAN+rVV10. Its own record lists doubts.", "r²SCAN+rVV10": -1.11, "RPBE": -0.92}, {"member": "Rh", "note": "The surface reacts, and a lower structure may well have been missed.", "r²SCAN+rVV10": -0.78, "RPBE": -0.61}, {"member": "Sb", "r²SCAN+rVV10": -0.17, "RPBE": -0.15}, {"member": "Sn", "r²SCAN+rVV10": -0.53, "RPBE": -0.56}, {"member": "W", "note": "A reacted structure lies 1.7 eV lower in r²SCAN+rVV10. Its own record lists doubts.", "r²SCAN+rVV10": -0.94, "RPBE": -0.73}], "agreement": {"margin": 0.04, "RPBE against r²SCAN+rVV10": {"on_each_member's_sign": {"agree": 16, "disagree": 1}, "on_each_pair's_order": {"agree": 114, "disagree": 3, "too_close_to_tell": 19}, "mean_difference": 0.0712, "mean_absolute_difference_as_percent_of_the_mean_size": 19.8, "mean_absolute_difference_in_changes_between_members_as_percent_of_their_mean_size": 31.3}}}, {"quantity": "energy per atom over the bulk metal, in eV", "methods_and_checks": ["Slab DFT in our DFT code, on the lowest flat and heaped clusters that a search with learned potentials and DFT found. Each semilocal method relaxed those, and any hybrid's or VASP's values are single points. A positive binding is a gain. One that breaks or much stretches a bond of the slab counts as reacted, and is used only where no other was found, or where most clusters react. A cluster is heaped if an atom sits on top of others, or stands over 1.2 Å above one and clearly further from the slab, so an upright one counts. Any other is called flat, and can be tilted, puckered or even three-dimensional. Either may be a saddle. This method missed our own marks against measurements. In r²SCAN+rVV10, dimers' binding on metals had a median error of 47% (0.09 eV; always guessing the measured median gives 34%), too strong in 6 of 14, with the right sign in 10 of 11 changes over 0.1 eV. Lone atoms' binding, nearly all on metals, had a median error of 26% (0.53 eV; always guessing the measured median gives 15%), too strong in 21 of 26, with the right sign in 48 of 62 changes over 0.1 eV. Whether the flat cluster of six is the lower gave the observed wetting in 50 of 59 pairs, and wrongly said 'wets' in 9 and 'does not wet' in 0, while guessing that metals alone are wetted gets 50. No nitride, silica or passivated face was among these. The search can miss a form's lowest cluster, and the slab, its mesh or a sheet's cell can be too small. A search of twice the effort from another seed, on 25 random pairs whose surface mostly stays intact, ended over 0.1 eV lower for 8 of 129 structures and as much higher for 1 (by at most 1.2 eV, or 11% of that one's binding against free atoms). It found 6 forms that the first hadn't, and missed 3. With a denser mesh (and a metal one layer thicker) or a wider sheet, the binding per atom of 12 clusters of four against free atoms moved by at most 0.09 eV (2%). Heaped less flat moved by at most 0.11 eV (10% of its mean size), but for one case whose new search missed the lowest heap, by 2.0 eV."], "members": [{"member": "Ag", "r²SCAN+rVV10": 0.07, "RPBE": -0.07}, {"member": "Al", "r²SCAN+rVV10": -0.42, "RPBE": -0.23}, {"member": "Au", "r²SCAN+rVV10": 0.01, "RPBE": -0.15}, {"member": "Co", "note": "Its flat form's atoms differ in height by 1.0 Å, so that form isn't a level layer.", "r²SCAN+rVV10": -0.04, "RPBE": -0.03}, {"member": "Cu", "r²SCAN+rVV10": -0.15, "RPBE": -0.16}, {"member": "Fe", "note": "Its flat form's atoms differ in height by 0.9 Å, so that form isn't a level layer.", "r²SCAN+rVV10": 0.02, "RPBE": 0.01}, {"member": "Ir", "note": "The surface reacts, and a lower structure may well have been missed.", "r²SCAN+rVV10": -0.45, "RPBE": -0.3}, {"member": "Mg", "r²SCAN+rVV10": -1.11, "RPBE": -0.66}, {"member": "Ni", "note": "Its flat form's atoms differ in height by 0.8 Å, so that form isn't a level layer.", "r²SCAN+rVV10": -0.3, "RPBE": -0.36}, {"member": "Pd", "note": "Its own record lists doubts.", "r²SCAN+rVV10": -0.34, "RPBE": -0.55}, {"member": "Re", "note": "A reacted structure lies 2.5 eV lower in r²SCAN+rVV10. Its own record lists doubts.", "r²SCAN+rVV10": 1.59, "RPBE": 1.56}, {"member": "Rh", "note": "The surface reacts, and a lower structure may well have been missed.", "r²SCAN+rVV10": -0.1, "RPBE": -0.25}, {"member": "W", "note": "A reacted structure lies 1.7 eV lower in r²SCAN+rVV10. Its own record lists doubts.", "r²SCAN+rVV10": 1.56, "RPBE": 1.52}], "agreement": {"margin": 0.04, "RPBE against r²SCAN+rVV10": {"on_each_member's_sign": {"agree": 9, "disagree": 1, "too_close_to_tell": 3}, "on_each_pair's_order": {"agree": 63, "disagree": 7, "too_close_to_tell": 8}, "mean_difference": -0.000769, "mean_absolute_difference_as_percent_of_the_mean_size": 26.1, "mean_absolute_difference_in_changes_between_members_as_percent_of_their_mean_size": 25.0}}}]}